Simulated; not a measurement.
{"formula": "Ac3RuO8", "space_group": "C2/m", "property": "Bader charges", "method": {"name": "r²SCAN, with Bader's analysis of the density", "program": "our DFT code", "known_error": "In our tests on over 100 crystals, our DFT code's and VASP's mean charges of an element differed by 0.01 e in the median, and by about 0.3 e at most, in perchlorates, where our DFT code's match a calculation with all the electrons."}, "notes": ["Sites are numbered by element in the order of the structure's list, and are given only where an element's atoms differ by 0.05 e or more.", "A Bader charge is not an oxidation state: in a salt it's usually smaller, and in an alloy it also counts how the atoms share the space.", "Our own script averages the atoms' charges, and gives any maximum of the density on a bond between two like atoms of a non-metal or metalloid to those atoms.", "The values leave out spin–orbit coupling.", "The remaining notes are on the crystal's structure and ground state.", "The magnetic orders were compared without spin–orbit coupling, which is strong on Ru, and can change which is lowest.", "r²SCAN can choose the wrong magnetic order, or give one to a crystal that really has none."], "caution": "The crystal's structure or ground state is in some doubt; see the notes after the results.", "values": {"mean_charges_e": {"Ac": 2.3, "Ru": 2.34, "O": -1.16}, "charges_of_unlike_sites_e": {"O1": -1.38, "O2": -1.4, "O3": -1.23, "O4": -1.08, "O5": -1.08, "O6": -0.89, "O7": -1.1}, "mean_basin_volumes_Å3": {"Ac": 21.0, "Ru": 9.1, "O": 13.6}}, "structure": {"cell": {"a": 12.995, "b": 8.928, "c": 6.232, "beta": 92.65}, "sites": [["Ac", "4i", 0.1076, 0, 0.2763], ["Ac", "8j", 0.122, 0.2693, 0.769], ["Ru", "4i", 0.3259, 0, 0.747], ["O", "4g", 0, 0.1574, 0], ["O", "4h", 0, 0.1706, 0.5], ["O", "4i", 0.1699, 0, 0.6909], ["O", "4i", 0.2844, 0, 0.0308], ["O", "4i", 0.3164, 0, 0.4463], ["O", "4i", 0.4627, 0, 0.7773], ["O", "8j", 0.1838, 0.2868, 0.2429]], "relaxed_in": "r²SCAN", "starting_structure": "a guess, made by putting other elements into another crystal's structure, and relaxing or resizing it with learned potentials"}, "ground_state": {"method": "r²SCAN", "program": "our DFT code", "energy_above_hull_meV_per_atom": 29, "magnetic_order": "antiferromagnetic"}, "notes_on_the_results": {"notes": ["The remaining notes are on the crystal's structure and ground state.", "Without a U, the gap in r²SCAN of a compound with moments on an open d shell can be several times too narrow."]}, "run_times": {"this_property": ["Our DFT code, r²SCAN single point with Bader charges (24 atoms, 120 k-points, spin-polarised): 3.4 min on 16 vCPUs (Intel Xeon)."]}}